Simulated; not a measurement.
{"film": "amorphous In–Ga oxide (In:Ga = 3:1)", "defect": "a doubly ionised oxygen vacancy", "series": "Oxygen vacancies in whole cells of amorphous In–Ga–Zn oxides, from film to film", "method": "Plane-wave PAW DFT in our DFT code, at the one k-point (¼, ¼, ¼) and at the film's own fixed lattice. r²SCAN found the structures, with the middle of a smooth cutoff at 330 eV in the searches and then at 540 eV. HSE06, DD-PBE0 and HISS are single points at those structures, at 510 eV. DD-PBE0 has 1/ε∞ = 0.255 of exact exchange, by the film's calculated ε∞, and HISS is a double range-separated hybrid. An even number of electrons was relaxed without spin, and then tested for a lower magnetic state in r²SCAN, but not in the hybrids. \"HSE06, relaxed\" has each structure converged again in HSE06. The search alone was at the k-point (½, ½, ½). A site is named by the metals about its O in the perfect film. A vacancy's site is the O's place that is left over when all O are matched to those by the least movement. The vacancy was relaxed at every O, and again with each near O halfway into it. Further starts came from a learned potential, which relaxed nine hard shakes at every O, and annealed the 16 lowest sites for 16 ps at up to 900 K. The neutral vacancy was relaxed at every O and about the lowest ionised forms, with metals drawn together, but had no anneal of its own, which may raise the level. A neutral form counts only if it keeps its electrons, though one that gives them to the conduction band may lie lower. A minimum or a hop wasn't kept if its atoms that move over 0.5 Å (16 or more, for a neutral form) form a chain across the cell, and so join their own images. A glass can relax for good when it's disturbed. So at low or limiting minima the defect was undone and the film relaxed, and any gain of over 0.05 eV was added back there, and at each minimum that is nearer to that film than to the first. That test can miss a gain, so a low site may still owe some of its depth to one. It can also find a gain that a form hadn't taken, which puts that form too high. A vacancy's O was put back in its own place and in other holes, 24 of them for the lowest sites. Hops between those minima were then tried in rounds, the likeliest to carry the flow first, by nudged elastic bands, and each saddle was converged and relaxed down both sides. It gets the lesser of their gains, and lies no lower than either. A converged elastic band also joins its own ends, at its top, and a low one that failed to was run longer, with twice the images. A band can step over a narrow saddle or a gain, or pass through a minimum or a hop that spans the cell, and so may join its ends too low. A minimum's chain across the cell was counted from the first film. But once the search had ended, up to two refused minima of charge +2 were tested further, if they lay over 0.05 eV under the lowest and had no chain as counted from a film that had relaxed for good. Each was kept if it stayed that low after more tests for a gain, and also after allowing for its change against plain vacancies in a cell four times as large. A gain that those tests found was also added back at any kept minimum that is nearer to its film than to every earlier one. The long-range barrier is the top of the lowest way that was found from a site to its own periodic image, over the cell's lowest site, without the zero-point energy. The diffusivity D is that of one defect in equilibrium on the whole periodic network, as the mean of three axes. The search aims at the lowest way in any direction, so D is often that of one channel, which repeats from cell to cell. Rates are from harmonic transition-state theory with quantum modes and no thermal expansion, times Skodje and Truhlar's tunnelling factor for a parabolic barrier. A prefactor is one saddle's rate divided by exp(−barrier/kT), so it includes the zero-point energy, which the barrier leaves out. Every method's rate has r²SCAN's prefactor, in which any other mode within 15 cm⁻¹ of zero counts as 15. The modes are the whole cell's, at the search's settings. A site's share of the time includes its vibrations' free energy, and a rate from the lowest site counts only for that site's share. Only the sites and saddles that matter most were converged at 540 eV, and have their own hybrids and modes. The rest keep the search's energies, moved as those moved on average, though a hybrid can reorder them by a few tenths of an eV. A linear fit of ours, of the hybrids' energies to interatomic distances, then picked any further minima of charge +2 that a hybrid might put under the lowest, and up to three of those were converged too. One was passed over if it lay in another relaxed film, or if its own or a neighbour's undoing showed a gain in r²SCAN, or by that fit one of over half its depth in a hybrid. No value is the fit's. It also picked saddles to converge, where their assumed heights made a hybrid's way across seem too low or too high. A step's free energy is never taken as lower than that of either end. Where unconverged minima more than halved D in that way, the weightiest were converged too. A missed hop would make D too low, and a missed deeper site too high. A real film also has rarer and deeper sites than one cell, and other defects that trap, so fewer defects should move more slowly there. A formation energy has the Fermi level at the same method's conduction edge, with the atoms at rest, counts O from ½O₂ and H from ½H₂, and has Kumagai and Oba's correction for a charge's images, as the mean over the cell's converged structures at that charge. The level is the Fermi level at which the lowest forms that were found at the two charges tie, wherever they lie in the cell. It's counted from that edge, so one in the gap is negative. D is the vacancy's, as the net flow of O that it carries, and not a tracer's. D at the edge is for the Fermi level at the conduction edge, if the ionised vacancy freely becomes the cell's lowest neutral one, which is assumed not to move. That one's hops would raise it, and a lower neutral form would lower it. It leaves out the charge +1, and the change in vibrations between those two. In, Ga and Zn count as bonded to O within 2.65, 2.35 and 2.5 Å, and to H within 2.45, 2.2 and 2.25. A bond to O is broken or made if it passes that by 0.15 Å on both sides.", "film's_making": "The film is modelled by 8 cubic, periodic and stoichiometric cells of 180 atoms, with no surface and no hydrogen of their own. A learned potential cooled each from a melt, at 10 K/ps from 1,900 to 700 K, at no pressure. r²SCAN relaxed the cells to zero pressure, though a cube keeps a shear stress of about 1 GPa, and aged them: it put a vacancy (neutral, and +2) or a proton at each O, or a hydride beside each metal atom, relaxed, undid that and relaxed again, and kept any form that was over 0.04 eV lower with no O–O or metal–metal bond. A wider search can still find lower ones. A sputtered or ALD film isn't made so, and its structure may differ.", "known_errors": "An ionised vacancy's change fills much of so small a cell, so one cell's figures are rough. In six cells of different compositions, r²SCAN's search went on with more starts at every O, about 65% more hops and a longer anneal at 1,000 K. That found a lower way across in three, by 0.10 to 0.32 eV, and moved the barrier by 0.13 eV (root mean square; 9%) and D at 300 °C by 0.9 of a decade. In 12 cells the lowest site and the two weightiest saddles were converged again in a cell eight times as large, in r²SCAN at the lower cutoff and with no new search. The heights of 19 saddles moved by 0.27 eV (root mean square; 19% of the mean barrier), and by up to 0.8, while 5 didn't converge. None of those cells was of lowered density. A minimum that is nearer to several relaxed films than to the first takes the greatest of their gains, which may be too much. At the search's own sites every method takes r²SCAN's gain, which the lowest has in about a third of the cells. Some of a site's depth in a hybrid may be a gain of the film's that r²SCAN lacks. The remaining tests were of single hops in such films. At the full cutoff and with opposite finite differences, 12 hops' r²SCAN prefactors moved by 0.08 of a decade (root mean square; 20%), but the harmonic approximation itself wasn't tested. At the same structures, 31 r²SCAN barriers differed in VASP by 0.05 eV (root mean square; 6%). Against the RPA at the same structures, 36 barriers of defects with H were on average 12% lower in r²SCAN, and 7 to 8% in HSE06 and DD-PBE0, while HISS's scattered by 12%. For 24 of bare vacancies, the root mean square difference was 5% in HSE06 and DD-PBE0, 10% in r²SCAN and 14% in HISS.", "lab_check": "We found no measured barrier or rate that is known to be this defect's, so these values are unchecked. Models of films' anneals and transistors' drift that were built on like calculations have missed their tests against measurements.", "cell": {"name": "cell 1", "atoms": "In54 Ga18 O108", "side_Å": 13.27, "film's_density_g/cm³": 6.51, "defects_per_cm³": "4e+20"}, "search": "781 relaxations and 630 tried hops gave 528 minima and 348 saddles that were kept. Of those, 7 sites and 11 tops were converged at 540 eV and kept, which in r²SCAN at 300 °C have 98% of the defect's time and 94% of the resistance. The main ones are given.", "lowest_sites": [{"site": "O 95 (In3Ga)", "film's_change": {"furthest_move": "O by 1.53 Å", "move_over_0.5_Å": "9 O and 7 In", "bonds_broken": "10 In–O", "bonds_made": "10 In–O"}, "over_the_lowest_eV": {"r²SCAN": 0.0, "HSE06": 0.05, "DD-PBE0": 0.06, "HISS": 0.34, "HSE06, relaxed": 0.06}, "share_of_the_defect's_time_in_r²SCAN": {"100 °C": "36%", "400 °C": "22%"}}, {"site": "O 151 (In3)", "film's_change": {"furthest_move": "O by 1.39 Å", "move_over_0.5_Å": "10 O, 2 In and 1 Ga", "bonds_broken": "5 In–O and 2 Ga–O", "bonds_made": "7 In–O and 1 Ga–O"}, "over_the_lowest_eV": {"r²SCAN": 0.02, "HSE06": 0.02, "DD-PBE0": 0.03, "HISS": 0.22}, "share_of_the_defect's_time_in_r²SCAN": {"100 °C": "56%", "400 °C": "55%"}, "notes": ["Converging it again in HSE06 moved an atom by 0.6 Å, to another structure, so that has no value."]}, {"site": "O 151 (In3)", "film's_change": {"furthest_move": "In by 1.11 Å", "move_over_0.5_Å": "1 In", "bonds_made": "2 In–O"}, "over_the_lowest_eV": {"r²SCAN": 0.09, "HSE06": 0.0, "DD-PBE0": 0.0, "HISS": 0.05, "HSE06, relaxed": 0.0}, "share_of_the_defect's_time_in_r²SCAN": {"100 °C": "0%", "400 °C": "1%"}}, {"site": "O 151 (In3)", "film's_change": {"furthest_move": "In by 1.16 Å", "move_over_0.5_Å": "1 In, 3 O and 1 Ga", "bonds_broken": "2 Ga–O", "bonds_made": "5 In–O and 1 Ga–O"}, "over_the_lowest_eV": {"r²SCAN": 0.16, "HSE06": 0.04, "DD-PBE0": 0.03, "HISS": 0.0, "HSE06, relaxed": 0.03}, "share_of_the_defect's_time_in_r²SCAN": {"100 °C": "0%", "400 °C": "0%"}}], "lowest_way_across_in_r²SCAN": {"steps": 16, "sites": "O 149 (In3Ga), O 151 (In3), O 115 (InGa2), O 114 (In4), O 82 (In4), O 95 (In3Ga), O 177 (In3Ga), O 149 (In3Ga)"}, "limiting_steps": [{"step": "O moves into the vacancy", "top": "a saddle", "sites": ["In3Ga", "In3Ga"], "O_moves_Å": 2.65, "film's_change": {"furthest_move": "O by 2.65 Å", "move_over_0.5_Å": "10 O and 6 In", "bonds_broken": "12 In–O", "bonds_made": "12 In–O"}, "moving_O's_metals": "Ga at 1.82 Å (4 O), In at 2.15 Å (5 O), In at 2.50 Å (5 O)", "atoms_within_3.5_Å_of_the_moving_O_xyz": "O 0.00 0.00 0.00; Ga 1.09 1.44 0.24; In -1.71 -1.08 0.71; In 0.28 -1.16 -2.19; O -0.95 -2.22 -0.89; In 1.40 -0.88 2.19; O 2.43 0.55 1.17; O 0.21 2.56 1.41; O 1.96 2.26 -1.16; O 0.73 -2.70 1.61; O 2.37 -0.82 -2.08; O -2.68 1.39 -1.26; O -2.80 0.49 1.61; O -1.01 0.19 -3.17; In -1.31 1.66 2.76", "imaginary_wavenumber_cm⁻¹": 92, "over_the_lowest_site_eV": {"r²SCAN": 1.47, "HSE06": 1.63, "DD-PBE0": 1.65, "HISS": 2.11, "HSE06, relaxed": 1.57}, "prefactor_from_r²SCAN's_lowest_site_THz": {"100 °C": 300.0, "200 °C": 270.0, "300 °C": 260.0, "400 °C": 260.0}, "share_of_the_network's_resistance_in_r²SCAN": {"100 °C": "42%", "400 °C": "21%"}}, {"step": "the film rearranges about the defect", "top": "a saddle", "sites": ["In3Ga"], "O_moves_Å": 1.62, "film's_change": {"furthest_move": "O by 1.62 Å", "move_over_0.5_Å": "4 O and 1 In", "bonds_broken": "2 In–O", "bonds_made": "4 In–O and 1 Ga–O"}, "moving_O's_metals": "In at 2.04 Å (5 O), In at 2.29 Å (5 O), In at 2.51 Å (5 O)", "atoms_within_3.5_Å_of_the_moving_O_xyz": "O 0.00 0.00 0.00; In -0.84 0.82 -1.67; In -0.02 0.62 2.21; In 2.28 1.05 -0.11; O 1.33 -1.00 2.06; O 1.19 2.12 1.32; In -2.14 -1.52 0.92; O 2.54 -0.82 -0.97; Ga 2.05 -1.90 0.51; O -2.92 0.14 -0.51; O -2.11 0.31 2.18; O 0.63 0.28 -3.03; O -1.53 2.59 -0.86; In 1.10 -1.64 -2.45; O -1.25 -3.08 -0.25; In -2.81 1.84 0.83", "imaginary_wavenumber_cm⁻¹": 114, "over_the_lowest_site_eV": {"r²SCAN": 1.26, "HSE06": 1.38, "DD-PBE0": 1.4, "HISS": 1.74, "HSE06, relaxed": 1.39}, "prefactor_from_r²SCAN's_lowest_site_THz": {"100 °C": 5.9, "200 °C": 6.0, "300 °C": 6.0, "400 °C": 6.1}, "share_of_the_network's_resistance_in_r²SCAN": {"100 °C": "5%", "400 °C": "28%"}}, {"step": "O moves into the vacancy", "top": "a saddle", "sites": ["In3Ga", "In3Ga"], "O_moves_Å": 2.16, "film's_change": {"furthest_move": "O by 2.16 Å", "move_over_0.5_Å": "10 O and 3 In", "bonds_broken": "8 In–O and 1 Ga–O", "bonds_made": "9 In–O and 1 Ga–O"}, "moving_O's_metals": "Ga at 1.81 Å (4 O), In at 2.06 Å (6 O), In at 2.28 Å (6 O)", "atoms_within_3.5_Å_of_the_moving_O_xyz": "O 0.00 0.00 0.00; Ga 1.14 1.41 0.05; In -1.79 -1.01 0.14; In 1.07 -1.13 1.67; O 2.39 0.35 0.88; O -0.92 -2.15 -1.41; O 0.21 2.51 1.22; O -0.84 -2.37 1.45; In 0.32 -1.32 -2.74; O -2.61 0.96 -1.41; O -2.82 0.28 1.42; In -1.31 1.47 2.50; O 2.09 2.15 -1.36; O 0.01 -0.18 3.35; O 2.33 -0.88 -2.42", "imaginary_wavenumber_cm⁻¹": 77, "over_the_lowest_site_eV": {"r²SCAN": 1.45, "HSE06": 1.59, "DD-PBE0": 1.61, "HISS": 2.04, "HSE06, relaxed": 1.58}, "prefactor_from_r²SCAN's_lowest_site_THz": {"100 °C": 46.0, "200 °C": 42.0, "300 °C": 40.0, "400 °C": 39.0}, "share_of_the_network's_resistance_in_r²SCAN": {"100 °C": "16%", "400 °C": "21%"}}, {"step": "O moves into the vacancy", "top": "a saddle", "sites": ["In3Ga", "In3Ga"], "O_moves_Å": 1.97, "film's_change": {"furthest_move": "O by 1.97 Å", "move_over_0.5_Å": "4 O, 2 In and 1 Ga", "bonds_broken": "4 In–O", "bonds_made": "3 In–O and 2 Ga–O"}, "moving_O's_metals": "Ga at 1.87 Å (4 O), In at 2.11 Å (6 O), In at 2.46 Å (5 O), In at 2.63 Å (6 O)", "atoms_within_3.5_Å_of_the_moving_O_xyz": "O 0.00 0.00 0.00; Ga 0.94 -0.31 -1.58; In -1.67 0.05 1.29; In 0.94 -2.11 0.85; O 2.20 -1.31 -0.61; In 1.06 1.99 1.36; O -0.37 -1.57 2.38; O -0.55 1.31 2.56; O 2.06 0.23 2.30; O -0.04 -0.86 -2.99; O -2.68 1.69 0.17; O 0.38 3.25 -0.19; O 2.02 0.89 -2.54; O -3.19 -1.05 0.23; In -1.45 2.90 -0.96; O 2.88 1.90 0.38", "imaginary_wavenumber_cm⁻¹": 81, "over_the_lowest_site_eV": {"r²SCAN": 1.34, "HSE06": 1.38, "DD-PBE0": 1.39, "HISS": 1.59, "HSE06, relaxed": 1.35}, "prefactor_from_r²SCAN's_lowest_site_THz": {"100 °C": 5.1, "200 °C": 5.9, "300 °C": 6.4, "400 °C": 6.8}, "share_of_the_network's_resistance_in_r²SCAN": {"100 °C": "4%", "400 °C": "2%"}, "sets_the_barrier_in": ["r²SCAN"]}, {"step": "O moves into the vacancy", "top": "a saddle", "sites": ["In4", "In3"], "O_moves_Å": 1.75, "film's_change": {"furthest_move": "O by 1.75 Å", "move_over_0.5_Å": "8 O", "bonds_broken": "3 In–O and 1 Ga–O", "bonds_made": "4 In–O"}, "moving_O's_metals": "In at 2.10 Å (5 O), In at 2.14 Å (5 O), In at 2.20 Å (6 O)", "atoms_within_3.5_Å_of_the_moving_O_xyz": "O 0.00 0.00 0.00; In -1.27 1.67 0.07; In -1.59 -1.44 0.10; In 1.94 1.03 0.11; O 0.45 2.53 -0.91; O -2.41 0.34 1.26; O 2.36 -0.30 -1.46; In 0.79 -1.17 -2.50; O -0.71 -2.60 -1.35; O -1.49 -2.08 2.05; O -2.34 1.55 -1.72; O 3.10 -0.58 0.97; In -1.46 -0.03 3.12", "imaginary_wavenumber_cm⁻¹": 62, "over_the_lowest_site_eV": {"r²SCAN": 1.32, "HSE06": 1.29, "DD-PBE0": 1.3, "HISS": 1.49, "HSE06, relaxed": 1.28}, "prefactor_from_r²SCAN's_lowest_site_THz": {"100 °C": 0.83, "200 °C": 0.97, "300 °C": 1.1, "400 °C": 1.1}, "share_of_the_network's_resistance_in_r²SCAN": {"100 °C": "0%", "400 °C": "1%"}, "sets_the_barrier_in": ["DD-PBE0", "HISS", "HSE06, relaxed"]}, {"step": "the film rearranges about the defect", "top": "a saddle", "sites": ["InGa2", "In3"], "O_moves_Å": 0.95, "film's_change": {"furthest_move": "O by 1.39 Å", "move_over_0.5_Å": "8 O, 1 Ga and 1 In", "bonds_broken": "5 In–O", "bonds_made": "4 In–O and 1 Ga–O"}, "moving_O's_metals": "Ga at 1.84 Å (4 O), In at 2.05 Å (4 O), In at 2.45 Å (6 O)", "atoms_within_3.5_Å_of_the_moving_O_xyz": "O 0.00 0.00 0.00; Ga 1.79 0.15 0.40; In -1.26 -0.78 1.41; In -0.35 0.89 -2.25; O 0.11 2.65 -0.94; O 0.90 -0.88 -2.62; Ga 0.32 -2.40 -1.78; O 2.71 -1.19 -0.51; In -0.72 2.81 0.83; O 2.05 0.23 2.23; O 2.68 1.49 -0.54; O -2.45 0.51 -2.13; O -3.15 -0.09 0.96; O -1.88 -2.68 0.77; O -1.47 -2.31 -2.09", "imaginary_wavenumber_cm⁻¹": 44, "over_the_lowest_site_eV": {"r²SCAN": 1.4, "HSE06": 1.29, "DD-PBE0": 1.29, "HISS": 1.34, "HSE06, relaxed": 1.26}, "prefactor_from_r²SCAN's_lowest_site_THz": {"100 °C": 2.1, "200 °C": 2.9, "300 °C": 3.4, "400 °C": 3.9}, "share_of_the_network's_resistance_in_r²SCAN": {"100 °C": "1%", "400 °C": "0%"}, "sets_the_barrier_in": ["HSE06"]}], "long-range_barrier_eV": {"r²SCAN": 1.34, "HSE06": 1.29, "DD-PBE0": 1.3, "HISS": 1.49, "HSE06, relaxed": 1.28}, "its_range_across_methods": {"eV": 0.22, "percent_of_their_mean": 16}, "that_barrier_plus_the_lowest_site's_formation_energy_eV": {"r²SCAN": 2.67, "HSE06": 2.69, "DD-PBE0": 3.36, "HISS": 3.72, "HSE06, relaxed": 2.77}, "plainly_relaxed_vacancies_over_the_lowest_site_in_r²SCAN_eV": {"least": 0.09, "median": 1.34}, "level_(+2/0)_between_the_lowest_forms,_from_the_conduction_edge_eV": {"r²SCAN": 0.67, "HSE06": 0.42, "DD-PBE0": 0.1, "HISS": 0.1, "HSE06, relaxed": 0.39}, "diffusivity": {"100 °C": {"log10_of_D_in_cm²/s": {"r²SCAN": -19.5, "HSE06": -19.9, "DD-PBE0": -20.0, "HISS": -21.0, "HSE06, relaxed": -19.7}, "range_in_decades": 1.6, "log10_of_D_at_the_edge": "the same"}, "200 °C": {"log10_of_D_in_cm²/s": {"r²SCAN": -15.5, "HSE06": -16.2, "DD-PBE0": -16.3, "HISS": -17.0, "HSE06, relaxed": -16.1}, "range_in_decades": 1.5, "log10_of_D_at_the_edge": "the same"}, "300 °C": {"log10_of_D_in_cm²/s": {"r²SCAN": -13.0, "HSE06": -13.7, "HSE06, relaxed": -13.6}, "range_in_decades": 1.4, "log10_of_D_at_the_edge": "the same"}, "400 °C": {"log10_of_D_in_cm²/s": {"r²SCAN": -11.2, "HSE06": -11.8, "DD-PBE0": -12.0, "HISS": -12.6, "HSE06, relaxed": -11.8}, "range_in_decades": 1.3, "log10_of_D_at_the_edge": "the same"}}, "Arrhenius_fit_of_D": {"activation_energy_eV": {"r²SCAN": 1.38, "HSE06": 1.34, "DD-PBE0": 1.33, "HISS": 1.41, "HSE06, relaxed": 1.31}, "log10_of_D0_in_cm²/s": {"r²SCAN": -0.9, "HSE06": -1.8, "DD-PBE0": -2.1, "HISS": -2.0, "HSE06, relaxed": -2.1}}, "notes": ["The defect was undone at 53 minima of charge +2, and gains of up to 0.73 eV were added back at 36 of all 528.", "At 1 of the converged sites and tops the run in relaxed HSE06 failed or moved away, so the HSE06 single point stands in, plus the others' mean change on relaxing."], "run_times": ["rough r²SCAN relaxations of a search, in our DFT code (180 atoms): 49 s on 8 vCPUs (AMD EPYC).", "rough r²SCAN searches for saddles, from guesses or nudged elastic bands, with their descents, in our DFT code, 210 runs (179 atoms): 27 to 201 s each on one H200.", "rough r²SCAN relaxations of a search, in our DFT code, 204 runs (180 atoms): 8 to 38 s each on one H200.", "rough r²SCAN nudged elastic bands with twice the images, and their saddles and descents, in our DFT code, 4 runs (179 atoms): 56 to 145 s each on one H200.", "r²SCAN relaxation and single point, in our DFT code, 7 runs (179 atoms): 13 to 21 s each on one H200.", "single points in HSE06, DD-PBE0, HISS, with the search for lower states, in our DFT code, 18 runs (179 atoms): 37 to 63 s each on one H200.", "HSE06 relaxation and single point, in our DFT code, 7 runs (179 atoms): 24 to 30 s each on one H200.", "the whole cell's rough r²SCAN force constants, by finite differences, in our DFT code, 18 runs (179 atoms): 134 to 172 s each on one H200.", "r²SCAN saddle search and single point, in our DFT code, 11 runs (179 atoms): 14 to 20 s each on one H200.", "HSE06 saddle search and single point, in our DFT code, 11 runs (179 atoms): 29 to 58 s each on one H200.", "the molecule O₂ in each method, in our DFT code (2 atoms): 43 s on one H200."]}